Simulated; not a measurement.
{"formula": "Pa2RhC2", "space_group": "I4/mmm", "property": "plasma frequency and Fermi velocity", "method": {"name": "r²SCAN", "program": "The DFT code and BoltzTraP2 26.3.1", "known_error": "In our tests on 28 metals, its plasma frequencies missed the measured ones by 13% in the median and were mostly too high, most of all in the magnets Fe and FeSn, at 1.7 and 2.6 times the measured."}, "notes": ["BoltzTraP2 interpolated the bands from 244 irreducible k-points. The sums over the Fermi surface are at 300 K, without spin–orbit coupling. The plasma frequency is Drude's, unscreened. All electrons are taken to have one mean free path λ, which isn't calculated. Correlations that make electrons heavier are left out.", "In reality an actinide's 5f bands are much changed by spin–orbit coupling and by correlation, which are left out, so these figures are only a rough guide wherever those bands reach the Fermi level.", "The remaining notes are on the crystal's structure and ground state.", "Few compounds of Pa have been made, so a missing competing phase is likelier than usual.", "DFT can miss strong correlation in the 5f bands of protactinium, so the real states at the Fermi level may be quite different."], "values": {"plasma_frequency_eV": 3.83, "rms_fermi_velocity_1e5_m_per_s": 4.09, "resistivity_times_mean_free_path_1e-16_ohm_m2": 15.0, "lowest_plasma_frequency_eV": 1.85, "highest_plasma_frequency_eV": 4.5, "resistivity_times_mean_free_path_along_best_axis_1e-16_ohm_m2": 11.1, "resistivity_times_mean_free_path_along_worst_axis_1e-16_ohm_m2": 50.7}, "structure": {"cell": {"a": 3.536, "c": 12.66}, "sites": [["Pa", "4e", 0, 0, 0.353], ["Rh", "2a", 0, 0, 0], ["C", "4e", 0, 0, 0.1699]], "relaxed_in": "r²SCAN", "starting_structure": "a guess, made by putting other elements into another crystal's structure, and relaxing or resizing it with learned potentials"}, "ground_state": {"method": "r²SCAN", "program": "dft", "energy_above_hull_meV_per_atom": 0, "magnetic_order": "none"}, "notes_on_the_results": {"notes": ["The plasma frequency is 4.50 eV in the ab plane and 1.85 along c, with a root mean square of 3.83. On their own k-mesh, these sums have 0.53 states per eV and atom at the Fermi level.", "The resistivity times λ is 11.1 × 10⁻¹⁶ Ω m² in the ab plane and 50.7 along c, with a harmonic mean of 15.0."]}, "run_times": {"this_property": ["r²SCAN single point with band energies, 3 runs (5 atoms, 576 k-points): from 13 s (bands at 100 k-points) to 15 s (bands at 244 k-points) on 4 vCPUs (Intel Xeon), summing to 41 s.", "BoltzTraP2, band interpolation and Boltzmann transport, 2 runs (5 atoms, 2 bands): 4 s (100 irreducible k-points) and 4 s (244 irreducible k-points) on 4 vCPUs (Intel Xeon).", "Together these used 3.3 vCPU-minutes."]}}